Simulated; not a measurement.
{"material": "Pmn2₁ Cu₂MgSiSe₄(110) on P6₃mc ZnO(10-10)", "family": "junctions of semiconductors and insulators", "design": {"substrate": "ZnO", "film": "Cu2MgSiSe4", "fit": 1}, "method": "One abrupt interface between two stoichiometric slabs in vacuum, at 0 K, with the film strained to the substrate. Indices are on the axes of each space group's standard setting. Each crystal was relaxed beforehand in r²SCAN+rVV10 in VASP. The learned potential PET-MAD ranked its faces and endings, and with D3 chose the arrangement, and but for magnetic metals and some other magnets set the film's thinning and inner displacements and each slab's far face, which DFT holds as they are. r²SCAN+rVV10 in our DFT code (PAW, 480 eV, dipole correction) relaxed up to 6 Å on each side of the interface, and the same atoms of each slab alone, for up to three pairs of endings. The values are those of the pair with the highest work of separation less the cost of its two cuts, which is the potential's less what the bare slabs gain in DFT. Band edges are those of the unstrained bulk crystals in HSE06, plus any spin–orbit shift from r²SCAN in VASP, lined up by the atoms' potentials in each slab's middle, and followed to the interface along any field there.", "check_against_measurements": {"summary": "The valence offsets were compared with published measurements on 103 pairs, whatever face was measured, and the conduction offsets on 40, many of them derived from measured gaps. They were 0.91 and 0.93 eV off (root mean square). Half of the valence offsets were within 0.38 eV, but 19 missed by over 1 eV, and the worst by 3.9 eV. Sorted afterwards, those with a face that is said to be made neutral by a partly filled plane, or with a warning of a field, did no better than predicting no change, and those with a gap of over 6 eV were about 1.2 eV off. The work and the dipole are unchecked. About a fifth of the library was added after this comparison: most of its magnets, ordered alloys and semimetals, every crystal of over 24 atoms, and those with Pr, Nd or a noble gas.", "properties": {"valence offset": {"bar": "missed, with a mean error in a change of 0.92 eV, against a bar of 0.35 and 1.76 for predicting no change", "least_change_taken_as_resolved": "0.95 eV"}, "conduction offset": {"bar": "missed, with a mean error in a change of 0.70 eV, against a bar of 0.35 and 1.42 for predicting no change", "least_change_taken_as_resolved": "0.95 eV"}}}, "warnings": ["Nothing tests how far the two crystals would react in time, or whether this interface could be grown. Other faces, endings or oxygen contents can give very different values."], "caution": "Some of these results are doubtful; see the notes after them.", "substrate": {"formula": "ZnO", "space_group": "P6_3mc", "lattice_lengths_A": [3.232, 3.232, 5.202], "face": "(10-10)", "cells_in_the_ending": 1, "outer_planes_before_relaxing": "ZnO, ZnO at 0.9 Å, ZnO at 2.8 Å", "on_the_relaxed_bare_face": "each element's outermost atom lies at a depth of 0.0 Å for O and 0.3 Å for Zn", "hse06_gap_eV": 2.52, "r2scan_rvv10_gap_without_spin_orbit_coupling_eV": 1.19, "spin_orbit_coupling_included": true, "bare_ionisation_energy_eV": 7.07, "bare_electron_affinity_eV": 4.55}, "film": {"formula": "Cu2MgSiSe4", "space_group": "Pmn2_1", "lattice_lengths_A": [7.916, 6.763, 6.495], "face": "(110)", "cells_in_the_ending": 1, "outer_planes_before_relaxing": "MgSe, CuSe at 0.4 Å, CuSe at 1.3 Å, SiSe at 1.8 Å", "on_the_relaxed_bare_face": "each element's outermost atom lies at a depth of 0.0 Å for Se, 1.0 Å for Cu, 1.1 Å for Mg and 1.7 Å for Si", "note": "The lattice lengths are the unstrained crystal's, and the bare levels the strained film's.", "hse06_gap_eV": 2.12, "r2scan_rvv10_gap_without_spin_orbit_coupling_eV": 1.35, "spin_orbit_coupling_included": true, "bare_ionisation_energy_eV": 5.65, "bare_electron_affinity_eV": 3.54}, "fit": "1 cell of Cu₂MgSiSe₄(110) on 4 of ZnO(10-10), with [001] along [1-210], in 67.3 Å² and 208 atoms; the film is strained by −0.1% and −0.5% in the plane and +0.2% along its normal", "values": {"valence_offset_eV": 1.46, "conduction_offset_eV": 1.06, "work_of_separation_J_per_m2": 0.73, "shortest_distance_across_A": 1.86, "interface_dipole_eV": 0.04, "alignment": "staggered (type II), with the lower conduction edge in ZnO and the higher valence edge in Cu₂MgSiSe₄"}, "standard_errors": {"valence_offset_eV": 0.2, "conduction_offset_eV": 0.2, "interface_dipole_eV": 0.2}, "definitions": {"valence_offset_eV": "The film's valence edge less the substrate's.", "conduction_offset_eV": "The film's conduction edge less the substrate's.", "work_of_separation_J_per_m2": "The energy to part the interface into two relaxed slabs, with the film still strained.", "shortest_distance_across_A": "The shortest distance between an atom of the substrate and one of the film.", "interface_dipole_eV": "How far joining raises the film's levels against the substrate's, from where a common vacuum level puts them.", "standard_errors": "Rough allowances for tied endings, a field in a slab, charge in r²SCAN's bands or a semimetal's gap on the k-mesh. They aren't statistical, and leave out the method's own error."}, "search": ["the learned potential PET-MAD, with D3's dispersion, relaxed 32 placings, and has a work of separation of 0.73 J/m² for this one", "ZnO ends, before relaxing and in one cell of its face, in ZnO, ZnO at 0.9 Å, ZnO at 2.8 Å", "Cu₂MgSiSe₄ ends, before relaxing and in one cell of its face, in MgSe, CuSe at 0.4 Å, CuSe at 1.3 Å, SiSe at 1.8 Å"], "other_endings": [], "bonding": "shortest distance across 1.86 Å (Cu–O, the film's atom first); contacts within 1.17 times their covalent radii and 0.7 Å of both atoms' shortest: Cu–O 1.5 per nm² at 1.86 Å, Mg–O 1.5 per nm² at 1.93 Å, Se–Zn 4.5 per nm² at 2.48–2.78 Å", "structure": {"cell_A": [[6.464, 0.0, 0.0], [0.0, 10.404, 0.0], [0.0, 0.0, 60.48]], "symbols": "Zn O Zn O Zn O Zn O Zn O Zn O Zn O Zn O Zn O Zn O Zn O Zn O Zn O Zn O Zn O Zn O Zn O Zn O Zn O Zn O Zn O Zn O Zn O Zn O Zn O Zn O Zn O Zn O Zn O Zn O Zn O Zn O Zn O Zn O Zn O Zn O Zn O Zn O Zn O Zn O Zn O Zn O Zn O Zn O Zn O Zn O Zn O Zn O Zn O Zn O Zn O Zn O Zn O Zn O Zn O Zn O Zn O Zn O Zn O Zn O Zn O Zn O Zn O Zn O Mg Se Cu Se Cu Se Si Se Se Si Se Cu Se Cu Se Mg Mg Se Cu Se Cu Se Si Se Se Si Se Cu Se Cu Se Mg Mg Se Cu Se Cu Se Si Se Se Si Se Cu Se Cu Se Mg Mg Se Cu Se Cu Se Si Se Se Si Se Cu Se Cu Se Mg Mg Se Cu Se Cu Se Si Se Se Si Se Cu Se Cu Se Mg", "substrate_atoms": 128, "positions_from_the_learned_potential_A": [[1.61, 10.23, 7.16], [1.61, 3.22, 6.84], [3.23, 2.61, 7.64], [3.23, 0.64, 7.76], [3.23, 10.4, 9.67], [3.23, 3.23, 9.59], [1.62, 2.62, 10.51], [1.61, 0.64, 10.54], [1.62, 0.0, 12.4], [1.62, 3.23, 12.4], [3.23, 2.6, 13.33], [3.23, 0.63, 13.33], [3.23, 0.0, 15.2], [3.23, 3.23, 15.2], [1.62, 2.6, 16.13], [1.62, 0.63, 16.13], [1.62, 0.0, 18.0], [1.62, 3.23, 18.0], [3.23, 2.6, 18.93], [3.23, 0.63, 18.93], [3.23, 0.0, 20.79], [3.23, 3.23, 20.79], [1.62, 2.6, 21.73], [1.62, 0.63, 21.73], [1.62, 0.01, 23.61], [1.62, 3.2, 23.6], [0.01, 2.58, 24.5], [6.45, 0.61, 24.52], [3.24, 0.01, 26.46], [3.21, 3.21, 26.39], [1.62, 2.32, 27.2], [1.58, 0.45, 27.26], [1.61, 5.03, 7.16], [1.61, 8.42, 6.84], [3.23, 7.81, 7.64], [3.23, 5.85, 7.76], [3.23, 5.19, 9.67], [3.23, 8.44, 9.59], [1.62, 7.83, 10.51], [1.61, 5.85, 10.54], [1.62, 5.2, 12.4], [1.62, 8.43, 12.4], [3.23, 7.8, 13.33], [3.23, 5.83, 13.33], [3.23, 5.2, 15.2], [3.23, 8.43, 15.2], [1.62, 7.8, 16.13], [1.62, 5.83, 16.13], [1.62, 5.2, 18.0], [1.62, 8.43, 18.0], [3.23, 7.8, 18.93], [3.23, 5.83, 18.93], [3.23, 5.2, 20.79], [3.23, 8.43, 20.79], [1.62, 7.8, 21.73], [1.62, 5.83, 21.73], [1.61, 5.18, 23.56], [1.62, 8.43, 23.6], [6.46, 7.79, 24.48], [0.01, 5.82, 24.48], [3.2, 5.19, 26.31], [3.27, 8.43, 26.44], [1.62, 7.74, 27.07], [1.59, 5.82, 27.3], [4.84, 10.23, 7.16], [4.84, 3.22, 6.84], [6.46, 2.61, 7.64], [6.46, 0.64, 7.76], [6.46, 10.4, 9.67], [6.46, 3.23, 9.59], [4.85, 2.62, 10.51], [4.85, 0.64, 10.54], [4.85, 0.0, 12.4], [4.85, 3.23, 12.4], [6.46, 2.6, 13.33], [6.46, 0.63, 13.33], [6.46, 0.0, 15.2], [6.46, 3.23, 15.2], [4.85, 2.6, 16.13], [4.85, 0.63, 16.13], [4.85, 0.0, 18.0], [4.85, 3.23, 18.0], [6.46, 2.6, 18.93], [6.46, 0.63, 18.93], [6.46, 0.0, 20.79], [6.46, 3.23, 20.79], [4.85, 2.6, 21.73], [4.85, 0.63, 21.73], [4.84, 0.0, 23.58], [4.86, 3.23, 23.61], [3.24, 2.57, 24.5], [3.24, 0.6, 24.56], [6.42, 10.39, 26.4], [0.08, 3.21, 26.4], [4.87, 2.73, 27.24], [4.85, 0.73, 27.35], [4.84, 5.03, 7.16], [4.84, 8.42, 6.84], [6.46, 7.81, 7.64], [6.46, 5.85, 7.76], [6.46, 5.19, 9.67], [6.46, 8.44, 9.59], [4.85, 7.83, 10.51], [4.85, 5.85, 10.54], [4.85, 5.2, 12.4], [4.85, 8.43, 12.4], [6.46, 7.8, 13.33], [6.46, 5.83, 13.33], [6.46, 5.2, 15.2], [6.46, 8.43, 15.2], [4.85, 7.8, 16.13], [4.85, 5.83, 16.13], [4.85, 5.2, 18.0], [4.85, 8.43, 18.0], [6.46, 7.8, 18.93], [6.46, 5.83, 18.93], [6.46, 5.2, 20.79], [6.46, 8.43, 20.79], [4.85, 7.8, 21.73], [4.85, 5.83, 21.73], [4.84, 5.21, 23.58], [4.84, 8.43, 23.59], [3.25, 7.81, 24.51], [3.2, 5.84, 24.46], [6.42, 5.2, 26.35], [6.44, 8.41, 26.37], [4.87, 7.72, 27.28], [4.8, 5.86, 27.07], [4.35, 0.21, 52.61], [2.11, 10.11, 53.64], [1.37, 1.65, 52.58], [5.62, 2.35, 53.07], [4.34, 6.61, 51.69], [2.19, 6.64, 52.5], [1.5, 8.71, 51.94], [5.66, 8.58, 51.89], [2.54, 3.1, 51.14], [4.84, 2.99, 51.04], [5.7, 5.06, 50.64], [1.69, 5.32, 50.61], [2.31, 9.45, 49.88], [4.73, 9.67, 49.94], [5.46, 1.5, 49.4], [1.59, 1.5, 49.37], [4.82, 5.92, 48.41], [2.24, 5.88, 48.37], [1.49, 8.12, 48.0], [5.58, 8.37, 48.0], [4.73, 2.32, 47.26], [2.35, 2.36, 47.03], [1.55, 4.48, 46.69], [5.73, 4.4, 46.59], [2.49, 9.11, 46.06], [4.79, 9.03, 45.95], [5.58, 0.75, 45.61], [1.5, 0.79, 45.39], [2.34, 5.15, 44.64], [4.73, 5.39, 44.64], [5.48, 7.62, 44.28], [1.59, 7.59, 44.23], [4.82, 1.53, 43.26], [2.24, 1.49, 43.21], [1.49, 3.73, 42.85], [5.58, 3.98, 42.85], [4.73, 8.33, 42.11], [2.35, 8.38, 41.88], [1.55, 0.09, 41.54], [5.73, 0.01, 41.44], [2.49, 4.72, 40.9], [4.79, 4.64, 40.8], [5.58, 6.76, 40.45], [1.5, 6.8, 40.24], [2.34, 0.76, 39.49], [4.73, 1.0, 39.49], [5.48, 3.24, 39.13], [1.59, 3.2, 39.07], [4.82, 7.55, 38.1], [2.24, 7.5, 38.06], [1.49, 9.74, 37.7], [5.58, 9.99, 37.7], [4.73, 3.94, 36.95], [2.35, 3.99, 36.73], [1.55, 6.11, 36.39], [5.73, 6.02, 36.29], [2.49, 0.33, 35.75], [4.79, 0.25, 35.65], [5.58, 2.37, 35.3], [1.5, 2.41, 35.09], [2.34, 6.77, 34.34], [4.73, 7.01, 34.34], [5.48, 9.23, 33.97], [1.59, 9.2, 33.92], [4.89, 3.23, 32.88], [2.3, 3.08, 32.96], [1.57, 5.31, 32.54], [5.66, 5.69, 32.62], [4.87, 9.65, 31.56], [2.48, 9.96, 31.57], [1.66, 1.68, 31.26], [5.85, 1.4, 31.31], [2.62, 6.42, 30.69], [4.89, 6.1, 30.49], [5.57, 8.19, 29.75], [1.34, 8.37, 30.28], [2.64, 2.58, 29.46], [5.1, 0.96, 29.19], [5.61, 4.25, 29.49], [1.54, 4.92, 29.0]], "relaxed_positions_A": [[1.61, 10.23, 7.16], [1.61, 3.22, 6.84], [3.23, 2.61, 7.64], [3.23, 0.64, 7.76], [3.23, 10.4, 9.67], [3.23, 3.23, 9.59], [1.62, 2.62, 10.51], [1.61, 0.64, 10.54], [1.62, 0.0, 12.4], [1.62, 3.23, 12.4], [3.23, 2.6, 13.33], [3.23, 0.63, 13.33], [3.23, 0.0, 15.2], [3.23, 3.23, 15.2], [1.62, 2.6, 16.13], [1.62, 0.63, 16.13], [1.62, 0.0, 18.0], [1.62, 3.23, 18.0], [3.23, 2.6, 18.93], [3.23, 0.63, 18.93], [3.23, 0.0, 20.79], [3.23, 3.23, 20.79], [1.62, 2.6, 21.73], [1.62, 0.63, 21.73], [1.62, 0.01, 23.61], [1.63, 3.2, 23.59], [0.01, 2.58, 24.5], [6.45, 0.62, 24.51], [3.25, 0.01, 26.47], [3.21, 3.22, 26.38], [1.62, 2.33, 27.22], [1.58, 0.45, 27.25], [1.61, 5.03, 7.16], [1.61, 8.42, 6.84], [3.23, 7.81, 7.64], [3.23, 5.85, 7.76], [3.23, 5.19, 9.67], [3.23, 8.44, 9.59], [1.62, 7.83, 10.51], [1.61, 5.85, 10.54], [1.62, 5.2, 12.4], [1.62, 8.43, 12.4], [3.23, 7.8, 13.33], [3.23, 5.83, 13.33], [3.23, 5.2, 15.2], [3.23, 8.43, 15.2], [1.62, 7.8, 16.13], [1.62, 5.83, 16.13], [1.62, 5.2, 18.0], [1.62, 8.43, 18.0], [3.23, 7.8, 18.93], [3.23, 5.83, 18.93], [3.23, 5.2, 20.79], [3.23, 8.43, 20.79], [1.62, 7.8, 21.73], [1.62, 5.83, 21.73], [1.61, 5.17, 23.56], [1.63, 8.43, 23.61], [6.46, 7.78, 24.48], [0.01, 5.82, 24.48], [3.2, 5.19, 26.32], [3.26, 8.43, 26.45], [1.61, 7.75, 27.11], [1.59, 5.83, 27.31], [4.84, 10.23, 7.16], [4.84, 3.22, 6.84], [6.46, 2.61, 7.64], [6.46, 0.64, 7.76], [6.46, 10.4, 9.67], [6.46, 3.23, 9.59], [4.85, 2.62, 10.51], [4.85, 0.64, 10.54], [4.85, 0.0, 12.4], [4.85, 3.23, 12.4], [6.46, 2.6, 13.33], [6.46, 0.63, 13.33], [6.46, 0.0, 15.2], [6.46, 3.23, 15.2], [4.85, 2.6, 16.13], [4.85, 0.63, 16.13], [4.85, 0.0, 18.0], [4.85, 3.23, 18.0], [6.46, 2.6, 18.93], [6.46, 0.63, 18.93], [6.46, 0.0, 20.79], [6.46, 3.23, 20.79], [4.85, 2.6, 21.73], [4.85, 0.63, 21.73], [4.84, -0.0, 23.58], [4.85, 3.23, 23.6], [3.24, 2.57, 24.51], [3.25, 0.6, 24.55], [6.43, 10.38, 26.38], [0.08, 3.22, 26.39], [4.87, 2.73, 27.25], [4.87, 0.73, 27.34], [4.84, 5.03, 7.16], [4.84, 8.42, 6.84], [6.46, 7.81, 7.64], [6.46, 5.85, 7.76], [6.46, 5.19, 9.67], [6.46, 8.44, 9.59], [4.85, 7.83, 10.51], [4.85, 5.85, 10.54], [4.85, 5.2, 12.4], [4.85, 8.43, 12.4], [6.46, 7.8, 13.33], [6.46, 5.83, 13.33], [6.46, 5.2, 15.2], [6.46, 8.43, 15.2], [4.85, 7.8, 16.13], [4.85, 5.83, 16.13], [4.85, 5.2, 18.0], [4.85, 8.43, 18.0], [6.46, 7.8, 18.93], [6.46, 5.83, 18.93], [6.46, 5.2, 20.79], [6.46, 8.43, 20.79], [4.85, 7.8, 21.73], [4.85, 5.83, 21.73], [4.84, 5.21, 23.59], [4.84, 8.43, 23.59], [3.25, 7.81, 24.53], [3.2, 5.84, 24.46], [6.42, 5.2, 26.35], [6.45, 8.41, 26.37], [4.87, 7.73, 27.32], [4.8, 5.88, 27.05], [4.37, 0.2, 52.64], [2.13, 10.1, 53.67], [1.4, 1.64, 52.6], [5.64, 2.34, 53.09], [4.36, 6.6, 51.72], [2.21, 6.63, 52.52], [1.52, 8.7, 51.97], [5.68, 8.57, 51.91], [2.56, 3.09, 51.17], [4.86, 2.98, 51.06], [5.72, 5.05, 50.66], [1.71, 5.31, 50.63], [2.34, 9.44, 49.91], [4.75, 9.66, 49.96], [5.49, 1.49, 49.42], [1.61, 1.49, 49.39], [4.85, 5.91, 48.43], [2.27, 5.87, 48.39], [1.51, 8.11, 48.02], [5.6, 8.36, 48.02], [4.75, 2.31, 47.28], [2.37, 2.35, 47.06], [1.58, 4.47, 46.71], [5.75, 4.39, 46.61], [2.51, 9.1, 46.08], [4.81, 9.02, 45.98], [5.6, 0.74, 45.63], [1.52, 0.78, 45.42], [2.37, 5.14, 44.66], [4.75, 5.38, 44.67], [5.5, 7.62, 44.3], [1.61, 7.58, 44.25], [4.85, 1.52, 43.28], [2.27, 1.48, 43.24], [1.51, 3.72, 42.87], [5.6, 3.97, 42.87], [4.75, 8.32, 42.13], [2.37, 8.37, 41.9], [1.58, 0.08, 41.56], [5.75, -0.0, 41.46], [2.51, 4.71, 40.93], [4.81, 4.63, 40.82], [5.6, 6.75, 40.48], [1.52, 6.79, 40.26], [2.37, 0.75, 39.51], [4.75, 0.99, 39.52], [5.5, 3.23, 39.15], [1.61, 3.19, 39.1], [4.85, 7.54, 38.13], [2.27, 7.49, 38.09], [1.51, 9.73, 37.72], [5.6, 9.98, 37.72], [4.75, 3.93, 36.98], [2.37, 3.98, 36.75], [1.58, 6.1, 36.41], [5.75, 6.01, 36.31], [2.51, 0.32, 35.77], [4.81, 0.24, 35.67], [5.6, 2.36, 35.32], [1.52, 2.4, 35.11], [2.37, 6.76, 34.36], [4.75, 7.0, 34.36], [5.5, 9.22, 33.99], [1.62, 9.2, 33.93], [4.87, 3.21, 32.92], [2.27, 3.1, 32.98], [1.55, 5.34, 32.57], [5.65, 5.67, 32.63], [4.88, 9.67, 31.63], [2.49, 9.98, 31.57], [1.65, 1.7, 31.27], [5.83, 1.42, 31.29], [2.62, 6.45, 30.71], [4.89, 6.11, 30.5], [5.56, 8.22, 29.77], [1.34, 8.39, 30.26], [2.61, 2.63, 29.47], [5.18, 0.95, 29.16], [5.59, 4.25, 29.47], [1.52, 4.96, 29.02]], "largest_force_eV_per_A": 0.035}, "notes_on_the_results": {"warnings": ["In r²SCAN's narrower gaps the two crystals' bands overlap, so charge that passes between them may make the offsets too small.", "The joined cell has rearranged, moving an atom of Cu in Cu₂MgSiSe₄ by 1.7 Å, and another search could end elsewhere."]}, "run_times": ["structure search with the learned potential PET-MAD and D3 (208 atoms): 273 s on 16 vCPUs (Intel Xeon).", "r²SCAN+rVV10 potentials and edges of a bulk crystal in our DFT code, 2 runs (4 to 16 atoms): 4 to 14 s each on 16 vCPUs (AMD EPYC).", "HSE06 band edges of a bulk crystal in our DFT code, 2 runs (4 to 16 atoms): 12 to 13 s each on 16 vCPUs (Intel Xeon).", "r²SCAN+rVV10 relaxation of a slab in our DFT code, 3 runs (80 to 208 atoms): 64 to 1,321 s each on 16 vCPUs (AMD EPYC, Intel Xeon).", "r²SCAN+rVV10 single point of a slab in our DFT code, 3 runs (80 to 208 atoms): 52 to 529 s each on 16 vCPUs (AMD EPYC)."]}